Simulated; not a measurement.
{"title": "Diffusion of Cu through NbO-type WN, as an interstitial", "series": ["Cu in conducting nitrides, between the sites", "Guests in NbO-type WN, between the sites"], "method": "Plane-wave PAW DFT in our DFT code, in a neutral periodic cell of the ideal crystal, of fixed size, at 0 K, with no zero-point energy or spin–orbit coupling. The learned potentials PET-MAD-S 1.6 and PET-OMat-S 1.0 proposed starting structures, and give none of the values. r²SCAN relaxed them with quicker settings: a 2×2×2 k-mesh, a smearing of 0.2 eV, coarser grids, larger cores for a host's late metals, and plane waves that fade out around 390 eV. r²SCAN's energies are single points at those structures, on a 6×6×6 mesh (interpolated from a coarser one) with that cutoff at 510 eV and a search for lower electronic and magnetic states, and are extrapolated from a smearing of 0.1 eV to none. PBEsol, RPBE and optB86b-vdW gave single points on the coarse mesh, with spin only where r²SCAN has moments and with those structures stretched to each one's own lattice, and take r²SCAN's correction for the mesh. HSE06 did likewise at r²SCAN's lattice, for r²SCAN's lowest form and highest saddle alone, though a hybrid on so coarse a mesh is unreliable in a conductor.", "search": "As the barrier was high, each potential led a search of its own. In the one that is kept, the potential found 12 forms and tried 65 paths between them. Over both, r²SCAN made 56 relaxations, screened the saddles that could matter by single points, and made 22 climbing-image elastic bands, from bent starts. No saddle's vibrations were calculated. The search lets the guest push out a host atom that stays near, but adds no other defect to the ideal crystal. This is diffusion through the perfect lattice, while in a real film grain boundaries are often much faster.", "definitions": "The migration barrier is the highest saddle of the lowest path found on which the guest can travel without end, over the defect's lowest form. The highest saddle over the guest's own element is the solution energy plus the barrier. The guest comes from face-centred cubic Cu. A relaxation volume is by how much the defect would swell a free crystal, and directions are on the conventional cell's three axes.", "known_errors": "Interstitials' barriers in compounds haven't been checked against measurements. In tests, a final mesh 1.6 times as dense moved 9 barriers by 0.01 eV on average (0.4% of their size, and 0.03 eV at most), and 21 vacancies' formation energies by 0.03 eV on average (1.4% of their size, and 0.13 eV at most). Cells of twice the size moved 14 barriers by 0.09 eV on average (3.0% of their size, and 0.39 eV at most), and 12 vacancies' formation energies by 0.07 eV on average (2.3% of their size, and 0.29 eV at most). VASP in our DFT code's place moved 7 barriers by 0.01 eV on average (0.3% of their size, and 0.02 eV at most), and 4 vacancies' formation energies by 0.01 eV on average (0.3% of their size, and 0.02 eV at most). The search can miss a lower path or form. Of 53 routes that a test searched again, twice as hard and with other potentials, 4 ended with a saddle or a resting form over 0.1 eV lower, and 2 with one that much higher, by up to 23% of the barrier. ", "host": {"name": "NbO-type WN", "structure": "NbO type, which is rock salt with ordered vacancies on a quarter of both sites", "space_group": "Pm-3m (221)", "r²SCAN lattice constants, Å": [4.101, 4.101, 4.101], "r²SCAN bulk modulus, GPa": 371, "supercell": "96 sites, at least 11.6 Å from their images", "formation energy, eV per atom": {"r²SCAN": -0.48, "PBEsol": -0.55, "RPBE": -0.24, "optB86b-vdW": -0.54}, "r²SCAN mean Bader charges, e": {"W": 1.51, "N": -1.51}, "r²SCAN chemical potentials, in eV from the pure elements'": {"W-rich": {"W": 0.0, "N": -0.96}, "N-rich": {"W": -0.96, "N": 0.0}}}, "values": {"migration barrier, eV": {"r²SCAN": 4.14, "PBEsol": 4.16, "RPBE": 3.83, "optB86b-vdW": 3.95, "HSE06": 4.71}, "solution energy, eV": {"r²SCAN": 2.47, "PBEsol": 2.38, "RPBE": 2.67, "optB86b-vdW": 2.41}, "highest saddle over the guest's own element, eV": {"r²SCAN": 6.6, "PBEsol": 6.55, "RPBE": 6.5, "optB86b-vdW": 6.36}, "directions": "That barrier is for travel in all three dimensions.", "agreement": "r²SCAN, PBEsol, RPBE and optB86b-vdW put the migration barrier from 3.83 to 4.16 eV, a spread of 8% of r²SCAN's value."}, "rates": {"about": "Each is log₁₀ of a rate in s⁻¹, as ν exp(−E/kT) with that functional's energy. ν is 6.1 THz, the frequency in a sine-shaped well of the limiting hop's r²SCAN height, length and mass. That leaves out the entropy and the number of equivalent hops, which can add two or more decades, and an error of 0.1 eV is 0.75 decades at 400 °C.", "one interstitial's passages over the highest saddle": {"100 °C": {"r²SCAN": -43.1, "PBEsol": -43.4, "RPBE": -38.9, "optB86b-vdW": -40.6}, "400 °C": {"r²SCAN": -18.2, "PBEsol": -18.4, "RPBE": -15.9, "optB86b-vdW": -16.8}, "800 °C": {"r²SCAN": -6.6, "PBEsol": -6.8, "RPBE": -5.2, "optB86b-vdW": -5.8}}}, "the lowest form, in r²SCAN": {"form": "The guest lies off the sites, 2.04 Å from the nearest.", "guest's nearest atoms' distances, Å": {"N": [2.1, 2.1, 2.1, 2.1, 2.11, 2.11]}, "guest's Bader charge, e": 0.83, "guest's Bader volume, Å³": 7.8, "guest's moment, μB": 0.0, "relaxation volume, Å³": 6.4, "atoms around the guest (x y z from it, Å)": "N 0.00 -2.10 0.00; N 2.10 0.01 0.01; N 0.00 0.01 -2.10; N -2.10 0.01 0.01; N 0.00 0.01 2.11; N 0.00 2.11 0.00; W 0.00 -2.02 2.09; W 2.03 0.01 -2.09; W -2.04 0.01 -2.08; W 0.00 2.04 2.09; W 2.08 -2.07 0.00; W -2.09 -2.08 0.00; W 2.08 2.09 0.00; W -2.09 2.09 0.00; W 0.00 -2.12 -2.08; W 2.13 0.01 2.08; W -2.14 0.01 2.08; W 0.00 2.14 -2.08"}, "the highest saddle, in r²SCAN": {"on a hop in which": "the guest moves 2.49 Å", "guest's nearest atoms' distances, Å": {"W": [2.32, 2.32, 2.32, 2.32], "N": [2.88, 2.88, 2.89, 2.89, 2.92, 2.92, 2.93, 2.93, 2.98]}, "guest's Bader charge, e": -0.4, "guest's Bader volume, Å³": 13.3, "guest's moment, μB": 0.0, "relaxation volume, Å³": 14.5, "atoms around the guest (x y z from it, Å)": "W 2.32 0.04 0.00; W 0.08 2.32 0.00; W -2.32 -0.09 0.00; W -0.05 -2.32 0.00; N 2.04 0.03 2.03; N 2.04 0.03 -2.03; N -0.03 -2.05 2.03; N -0.03 -2.05 -2.03; N -0.04 2.10 2.04; N -0.04 2.10 -2.04; N -2.10 0.03 2.04; N -2.10 0.03 -2.04; N -2.11 2.10 0.00; W 2.01 -2.02 -2.00; W 2.02 -2.02 2.00"}, "path": {"about": "Energies here are r²SCAN's with the quicker settings, over form A, which is the lowest with the final ones. These hops can be repeated without end, and each round advances the guest by 4.1 Å along [0 0 1] on average.", "forms": {"A": {"energy, eV": 0.0, "form": "The guest lies off the sites, 2.04 Å from the nearest."}, "B": {"energy, eV": 1.32, "form": "The guest lies off the sites, 1.25 Å from the nearest. Empty or shared site: N (1.2 Å from the guest). An atom of N (3.2 Å from the guest) lies off the sites, 2.21 Å from an atom of W."}}, "hops": [{"from": "A", "to": "B", "in which": "an atom of N moves 2.9 Å", "top, eV": 4.1}, {"from": "B", "to": "B", "in which": "the guest moves 2.49 Å", "top, eV": 4.35}, {"from": "B", "to": "A", "in which": "an atom of N moves 2.9 Å", "top, eV": 4.1}]}, "run_times": ["r²SCAN relaxation of the perfect supercell, in our DFT code (96 atoms): 46 s on 16 vCPUs (AMD EPYC).", "r²SCAN single points at the full cutoff, on the fine mesh with a search for lower electronic states, and on the coarse mesh, in our DFT code, 4 runs (96 to 97 atoms): 545 to 797 s each on 16 vCPUs (AMD EPYC).", "single points in PBEsol, RPBE, optB86b-vdW, in our DFT code, 2 runs (96 to 97 atoms): 85 to 271 s each on 8 vCPUs (AMD EPYC).", "relaxations of a reference crystal or molecule in each functional, in our DFT code, 8 runs (1 to 6 atoms): 6 to 14 s each on 8 vCPUs (AMD EPYC).", "a search for forms and paths with the learned potential PET-OMat-S 1.0, which only proposes structures (97 atoms): 846 s on 8 vCPUs (AMD EPYC).", "a stretch of the search for the lowest path, which is many r²SCAN relaxations and elastic bands, in our DFT code, 5 runs (97 atoms): 378 to 2,875 s each on 16 vCPUs (AMD EPYC).", "a search for forms and paths with the learned potential PET-MAD-S 1.6, which only proposes structures (97 atoms): 4,303 s on 8 vCPUs (AMD EPYC).", "single points in HSE06, in our DFT code (97 atoms): 41 s on one H100."]}